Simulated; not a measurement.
{"formula": "Sr3Si4P6", "space_group": "P2_1/m", "property": "orbital make-up of the electronic states", "method": {"name": "r²SCAN, with Löwdin's projections of the states", "program": "our DFT code", "known_error": "In our tests on 61 crystals, our DFT code and VASP agreed within 0.05 eV on a centre and 1 point on a share nine times in ten, but another choice of orbitals often changes a share by 10 to 60% of itself, and typically moves a centre by 0.1 eV, or by 0.3 for an early metal's d and 0.7 for a metal's p."}, "notes": ["Our DFT code projects the states on free atoms' orbitals, made orthogonal by Löwdin's method, and our own script averages over energy, so counts and shares are approximate.", "A shell's centre is the mean energy of the middle 80% of its filled states, over all its element's atoms, and its marks are the means around their 10% and 90% points. Its count includes its share of the bonds, so a formally empty shell has one too.", "Energies are from the valence-band top, and states are counted down to −17 eV. A shell may have gaps between its marks, so its centre is a mean and needn't be a level. Weight in a distant band can pull a mark far out, and the centre too.", "The shares of the highest filled and the lowest empty state are means over any states that are degenerate with them. Those within 0.3 eV can differ, since a flatter band nearby can outweigh that state.", "The rest of the states lies in shells that aren't named, such as most elements' outer s, or in no orbital, as between the atoms. Most metals' empty p shells aren't projected on, so their neighbours' counts and shares take in part of that weight.", "The empty d shell of Sr is projected on for the shares, and not for the counts.", "The d shell of Sr is wide enough to take in part of the neighbours' states, so its weight in the filled states can be too high."], "structure": {"cell": {"a": 7.423, "b": 7.205, "c": 11.153, "beta": 99.62}, "sites": [["Sr", "2e", 0.0025, 0.25, 0.0119], ["Sr", "2e", 0.4143, 0.25, 0.6546], ["Sr", "2e", 0.9087, 0.25, 0.6413], ["Si", "2e", 0.3217, 0.25, 0.3054], ["Si", "2e", 0.8312, 0.25, 0.3061], ["Si", "4f", 0.4765, 0.5773, 0.9067], ["P", "2e", 0.1083, 0.25, 0.428], ["P", "2e", 0.6049, 0.25, 0.4237], ["P", "4f", 0.1957, 0.0011, 0.8151], ["P", "4f", 0.2879, 0.5009, 0.1842]], "relaxed_in": "r²SCAN", "starting_structure": "a guess, made by putting other elements into another crystal's structure, and relaxing or resizing it with learned potentials"}, "values": {"filled_shells": {"Si 3p": {"electrons_per_atom": 2.5, "centre_eV": null, "lower_mark_eV": null, "upper_mark_eV": -1.8}, "P 3p": {"electrons_per_atom": 4.2, "centre_eV": -2.64, "lower_mark_eV": -5.9, "upper_mark_eV": -0.8}}, "shares_within_0.3_eV_of_the_valence_band_top_percent": {"P 3p": 89, "Sr 4d": 5, "Si 3p": 2, "the rest": 4}, "shares_within_0.3_eV_of_the_conduction_band_bottom_percent": {"Sr 4d": 31, "Si 3p": 26, "P 3p": 13, "the rest": 29}, "shares_of_the_highest_filled_state_percent": {"P 3p": 91, "Si 3p": 4, "Sr 4d": 1, "the rest": 4}, "shares_of_the_lowest_empty_state_percent": {"Sr 4d": 41, "Si 3p": 21, "P 3p": 11, "the rest": 26}}, "ground_state": {"method": "r²SCAN", "program": "our DFT code", "energy_above_hull_meV_per_atom": 3, "magnetic_order": "none"}, "notes_on_the_results": {"notes": ["Part of Si 3p lies far down, among the s bands, which pull its lower mark down to −10.9 eV, and can pull its centre too, which comes out at −5.12 eV, so neither is given as a value.", "The remaining notes are on the crystal's structure and ground state.", "At its size, the gap in r²SCAN is typically 20 to 40% too narrow, by our tests, and can be under half the real one."]}, "run_times": {"this_property": ["Our DFT code, r²SCAN single point with density of states, 2 runs (26 atoms, 48 k-points, 320-point k-mesh for the density of states): 53 to 60 s each on 16 vCPUs (AMD EPYC).", "Of these, the runs added for the analysis of the shells (methods run: r²SCAN) used 14 vCPU-minutes.", "Of these, the runs added for the analysis of the band edges (methods run: r²SCAN) used 16 vCPU-minutes.", "A calculation may also rest on runs that weren't added for it."]}}